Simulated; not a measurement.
{"formula": "Tl2Se2O5", "space_group": "P1", "property": "effective masses", "method": {"name": "r²SCAN without spin–orbit coupling or phonons, as the bare bands' conductivity masses, averaged over each edge's carriers at 300 K", "program": "The DFT code and BoltzTraP2 26.3.1", "known_error": "We have no test on bands as narrow as its holes', whose masses depend strongly on the functional, and whose real carriers often hop as small polarons, while in our tests the electrons' masses of 12 semiconductors were 8% off HSE06's."}, "notes": ["A carrier's mass is the harmonic mean over directions.", "The distance to the next band is the least at one k-point, among the states within 0.1 eV of the edge.", "Spin–orbit coupling on its heavy atoms can change the masses markedly.", "Coordinates of k are in the reciprocal axes of the conventional cell.", "The remaining notes are on the crystal's structure and ground state.", "The gap in r²SCAN is typically 20 to 30% too narrow, by our tests."], "caution": "Some of these results are doubtful; see the notes after them.", "structure": {"cell": {"a": 4.787, "b": 6.037, "c": 7.38, "alpha": 66.42, "beta": 71.58, "gamma": 89.73}, "sites": [["Tl", "1a", 0, 0, 0], ["Tl", "1a", 0.2962, 0.7392, 0.5947], ["Se", "1a", 0.4436, 0.3767, 0.1085], ["Se", "1a", 0.8621, 0.2933, 0.5042], ["O", "1a", 0.1475, 0.3911, 0.033], ["O", "1a", 0.2722, 0.3837, 0.3671], ["O", "1a", 0.4949, 0.0837, 0.1841], ["O", "1a", 0.8312, 0.9914, 0.5981], ["O", "1a", 0.8542, 0.3586, 0.7051]], "relaxed_in": "r²SCAN", "starting_structure": "a guess, made by putting other elements into another crystal's structure, and relaxing or resizing it with learned potentials"}, "values": {"electron_mass_mₑ": 1.2, "electron_masses_by_direction_mₑ": {"at 17° from [10−1]": 0.64, "at 16° from [101]": 1.4, "at 15° from the normal to the ac plane": 4.5}, "electron_density_of_states_mass_mₑ": 1.5, "effective_density_of_conduction_states_at_300_K_per_cm3": 4.6e+19, "conduction_bottom_at": "zone-boundary point k = (0.5, 0, 0)", "distance_to_the_next_conduction_band_eV": 0.35, "hole_mass_mₑ": 3.3, "hole_masses_by_direction_mₑ": {"at 2° from a": 1.8, "at 16° from [01−1]": 3.8, "at 18° from [011]": 8.9}, "hole_density_of_states_mass_mₑ": 5.3, "effective_density_of_valence_states_at_300_K_per_cm3": 3.1e+20, "valence_top_at": "near k = (0.48, 0.33, 0.28)", "distance_to_the_next_valence_band_eV": 0.05}, "ground_state": {"method": "r²SCAN", "program": "dft", "energy_above_hull_meV_per_atom": 0, "magnetic_order": "none"}, "notes_on_the_results": {"notes": ["HSE06 puts the valence top at zone-boundary point k = (0.5, 0.5, 0.5), so the holes' masses may differ from these.", "The remaining notes are on the crystal's structure and ground state.", "Learned potentials relaxed some other structures of this formula and put them higher, and DFT didn't calculate them, so one may still be lower."]}, "run_times": {"this_property": ["r²SCAN single point with band energies, 5 runs (9 atoms, 48 k-points): from 13 s (bands at 170 k-points) to 19 s (bands at 320 k-points) on 16 vCPUs (Intel Xeon), summing to 79 s.", "r²SCAN single point with band energies (9 atoms, 48 k-points, bands at 1 k-point): 11 s on 4 vCPUs (Intel Xeon).", "BoltzTraP2, band interpolation and Boltzmann transport (9 atoms, 4 bands, 699 irreducible k-points): 21 s on 4 vCPUs (AMD EPYC).", "Together these used 23 vCPU-minutes."]}}